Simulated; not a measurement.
{"series": "Adsorption of the compounds MCl4 on β-Si₃N₄(0001) with 6.0 F and 6.0 NH per nm²", "what_changes": "the central atom M", "about": "These values are gathered from the members' own records, and the series may have further members that aren't given here. A pair of members is compared in the methods that have both. The methods disagree on it if two put it in opposite orders, each by more than any stated margin, and it's otherwise too close to tell if one is within that margin. Signs are counted likewise. A percentage is null where the mean size is within the margin. Agreement between methods doesn't show that they're right.", "quantities": [{"quantity": "adsorption energy, in eV", "methods_and_checks": ["Plane-wave PAW DFT, with one adsorbate in a periodic slab's cell. A learned potential proposed the poses, r²SCAN+rVV10 relaxed the best, and the other functionals took its lowest structure, which they relaxed again on metals and left as it was elsewhere, so another form may be lower in them. Each value is for the lowest structure found in which the adsorbate stays whole, counted from the clean slab and the free adsorbate, and is negative for binding. A member that reacted in every start, or in effect in its lowest structure, is missing. Reactions weren't searched for and no barrier was calculated, so a member with no remark on a lower product may be only metastable too. Members can also differ in their cell, as each one's coverage shows, and unlike surfaces in their slab's thickness and in how fully they're ended."], "members": [{"member": "SiCl4", "note": "0.7 per nm²; no bond to the surface; its class is unchecked against measurements", "r²SCAN+rVV10": -0.39, "rev-vdW-DF2": -0.32, "RPBE-D3": -0.35, "HSE06-D3": -0.46, "ωB97M-V": -0.42}, {"member": "ZrCl4", "note": "0.7 per nm²; Zr bonded to the surface's F at 2.42 Å; its class is unchecked against measurements", "r²SCAN+rVV10": -0.68, "rev-vdW-DF2": -0.52, "RPBE-D3": -0.51, "HSE06-D3": -0.79, "ωB97M-V": -0.73}, {"member": "HfCl4", "note": "0.7 per nm²; Hf bonded to the surface's F at 2.39 Å; its class is unchecked against measurements", "r²SCAN+rVV10": -0.66, "rev-vdW-DF2": -0.49, "RPBE-D3": -0.48, "HSE06-D3": -0.77, "ωB97M-V": -0.72}], "agreement": {"margin": 0.05, "all methods": {"on_each_member's_sign": {"agree": 3, "disagree": 0}, "on_each_pair's_order": {"agree": 2, "disagree": 0, "too_close_to_tell": 1}}, "rev-vdW-DF2 against r²SCAN+rVV10": {"on_each_member's_sign": {"agree": 3, "disagree": 0}, "on_each_pair's_order": {"agree": 2, "disagree": 0, "too_close_to_tell": 1}, "mean_difference": 0.133, "mean_absolute_difference_as_percent_of_the_mean_size": 23.1, "mean_absolute_difference_in_changes_between_members_as_percent_of_their_mean_size": 34.5}, "RPBE-D3 against r²SCAN+rVV10": {"on_each_member's_sign": {"agree": 3, "disagree": 0}, "on_each_pair's_order": {"agree": 2, "disagree": 0, "too_close_to_tell": 1}, "mean_difference": 0.13, "mean_absolute_difference_as_percent_of_the_mean_size": 22.5, "mean_absolute_difference_in_changes_between_members_as_percent_of_their_mean_size": 48.3}, "HSE06-D3 against r²SCAN+rVV10": {"on_each_member's_sign": {"agree": 3, "disagree": 0}, "on_each_pair's_order": {"agree": 2, "disagree": 0, "too_close_to_tell": 1}, "mean_difference": -0.0967, "mean_absolute_difference_as_percent_of_the_mean_size": 16.8, "mean_absolute_difference_in_changes_between_members_as_percent_of_their_mean_size": 13.8}, "ωB97M-V against r²SCAN+rVV10": {"on_each_member's_sign": {"agree": 3, "disagree": 0}, "on_each_pair's_order": {"agree": 2, "disagree": 0, "too_close_to_tell": 1}, "mean_difference": -0.0467, "mean_absolute_difference_as_percent_of_the_mean_size": 8.1, "mean_absolute_difference_in_changes_between_members_as_percent_of_their_mean_size": 10.3}}}]}